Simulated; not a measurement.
{"formula": "Ti4Pt2O", "space_group": "Fd-3m", "property": "orbital make-up of the electronic states", "method": {"name": "r²SCAN, with Löwdin's projections of the states", "program": "our DFT code", "known_error": "In our tests on 61 crystals, our DFT code and VASP agreed within 0.05 eV on a centre and 1 point on a share nine times in ten, but another choice of orbitals often changes a share by 10 to 60% of itself, and typically moves a centre by 0.1 eV, or by 0.3 for an early metal's d and 0.7 for a metal's p."}, "notes": ["Our DFT code projects the states on free atoms' orbitals, made orthogonal by Löwdin's method, and our own script averages over energy, so counts and shares are approximate.", "A shell's centre is the mean energy of the middle 80% of its filled states, over all its element's atoms, and its marks are the means around their 10% and 90% points. Its count includes its share of the bonds, so a formally empty shell has one too.", "What a shell has below the lowest energy that is counted, as in the 2s bands of N, O and F, is left out, so its count can be short.", "Energies are from the Fermi level, and states are counted down to −12 eV. A shell may have gaps between its marks, so its centre is a mean and needn't be a level. Weight in a distant band can pull a mark far out, and the centre too.", "Densities of states are of both spins, and are converged to about 5%, except beside narrow peaks and in dips. Those at the Fermi level are averaged over about 0.1 eV, so beside a steep edge they take in its tail.", "The rest of the states lies in shells that aren't named, such as most elements' outer s, or in no orbital, as between the atoms. Most metals' empty p shells aren't projected on, so their neighbours' counts and shares take in part of that weight.", "These states are calculated without spin–orbit coupling, which would split Pt 5d."], "caution": "The crystal's structure or ground state is in some doubt; see the notes after the results.", "structure": {"origin_choice": 2, "cell": {"a": 11.692}, "sites": [["Ti", "16c", 0, 0, 0], ["Ti", "48f", 0.4426, 0.125, 0.125], ["Pt", "32e", 0.2169, 0.2169, 0.2169], ["O", "16d", 0.5, 0.5, 0.5]], "relaxed_in": "r²SCAN", "starting_structure": "a guess, made by putting other elements into another crystal's structure, and relaxing or resizing it with learned potentials"}, "values": {"filled_shells": {"Ti 3d": {"electrons_per_atom": 2.8, "centre_eV": -2.38, "lower_mark_eV": -6.1, "upper_mark_eV": -0.3}, "Pt 5d": {"electrons_per_atom": 8.8, "centre_eV": -4.49, "lower_mark_eV": -5.7, "upper_mark_eV": -3.0}, "O 2p": {"electrons_per_atom": 4.9, "centre_eV": -7.22, "lower_mark_eV": -7.9, "upper_mark_eV": -5.4}}, "states_at_the_fermi_level_per_eV_per_atom": 0.76, "mean_states_per_eV_per_atom_in_ranges_from_the_fermi_level": {"−1.5 to 0 eV": 0.64, "−0.3 to 0 eV": 0.58, "0 to 0.3 eV": 1.0, "0 to 1.5 eV": 1.01}, "shares_at_the_fermi_level_percent": {"Ti 3d": 81, "Pt 5d": 13, "O 2p": 1, "the rest": 5}, "states_at_the_fermi_level_per_eV_per_atom_of_its_element": {"Ti 3d": 1.09, "Pt 5d": 0.34, "O 2p": 0.037}}, "ground_state": {"method": "r²SCAN", "program": "our DFT code", "energy_above_hull_meV_per_atom": 0, "magnetic_order": "ferromagnetic", "kind_of_order_is_decided_in_this_method": false}, "notes_on_the_results": {"notes": ["Within 1.5 eV of the Fermi level the density of states, per eV and atom and averaged over about 0.1 eV, is highest (1.30) at +0.50 eV. Within 1.5 eV of the Fermi level it is lowest (0.40) at −0.30 eV.", "The remaining notes are on the crystal's structure and ground state.", "The magnetic order is undecided, since the lowest states are too close to rank with confidence. DFT often gives a metal weak moments that the real one lacks, so this one's may not be real."]}, "run_times": {"this_property": ["Our DFT code, r²SCAN single point with density of states (28 atoms, 6×6×6 k-mesh, 10×10×10 k-mesh for the density of states, spin-polarised): 2.8 min on 16 vCPUs (Intel Xeon)."]}}